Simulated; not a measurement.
{"series": "The cleavage of fcc crystals on (1 1 1), with H between sites, 1 in 9 cells", "what_changes": "the crystal", "about": "These values are gathered from the members' own records, and the series may have further members that aren't given here. A pair of members is compared in the methods that have both. The methods disagree on it if two put it in opposite orders, each by more than any stated margin, and it's otherwise too close to tell if one is within that margin. Signs are counted likewise. A percentage is null where the mean size is within the margin. Agreement between methods doesn't show that they're right.", "quantities": [{"quantity": "the change in the relaxed work of separation, in eV for each guest", "methods_and_checks": ["The work of separation is the energy to part the crystal at a cut, per unit area, and so is the sum of the two new faces' energies. The rigid one moves the two sides apart with no atom relaxed, and the traction is its slope with the opening. The relaxed work's change for each guest is the guest's energy on the new face less that in the crystal, which is the segregation energy in Rice and Wang's theory of embrittlement. A negative one weakens the crystal. The number of guests is fixed, as in a fast fracture, and every cell is neutral. r²SCAN relaxed a member in VASP 6.6.1 (a patched build), and any other functional is a single point on its structures, strained to its own lattice but for HSE06 and r²SCAN+rVV10. On the cases calculated so far, the main method passed its check against published measurements, most of them taken from abstracts or at second hand: against hydrogen's measured heats of adsorption on metals, less those of solution, the sign was right in 16 of 16. The size was off by 27% (0.19 eV) at the median of 16, and typically 1.3 times the measured one, and the order was right in 96% of the pairs whose measurements differ by over 30%."], "members": [{"member": "Al", "r2SCAN": -0.6, "PBEsol": -0.48, "RPBE": -0.51, "r2SCAN+rVV10": -0.58}, {"member": "Cu", "r2SCAN": -0.77, "PBEsol": -0.67, "RPBE": -0.64, "r2SCAN+rVV10": -0.76}, {"member": "Ir", "note": "A trial of moments didn't converge, so a lower magnetic state may have been missed.", "r2SCAN": -1.62, "PBEsol": -1.43, "RPBE": -1.48, "r2SCAN+rVV10": -1.61}], "agreement": {"margin": 0.03, "all methods": {"on_each_member's_sign": {"agree": 3, "disagree": 0}, "on_each_pair's_order": {"agree": 3, "disagree": 0}}, "PBEsol against r2SCAN": {"on_each_member's_sign": {"agree": 3, "disagree": 0}, "on_each_pair's_order": {"agree": 3, "disagree": 0}, "mean_difference": 0.137, "mean_absolute_difference_as_percent_of_the_mean_size": 13.7, "mean_absolute_difference_in_changes_between_members_as_percent_of_their_mean_size": 8.8}, "RPBE against r2SCAN": {"on_each_member's_sign": {"agree": 3, "disagree": 0}, "on_each_pair's_order": {"agree": 3, "disagree": 0}, "mean_difference": 0.12, "mean_absolute_difference_as_percent_of_the_mean_size": 12.0, "mean_absolute_difference_in_changes_between_members_as_percent_of_their_mean_size": 4.9}, "r2SCAN+rVV10 against r2SCAN": {"on_each_member's_sign": {"agree": 3, "disagree": 0}, "on_each_pair's_order": {"agree": 3, "disagree": 0}, "mean_difference": 0.0133, "mean_absolute_difference_as_percent_of_the_mean_size": 1.3, "mean_absolute_difference_in_changes_between_members_as_percent_of_their_mean_size": 1.0}}}, {"quantity": "the change in the peak of the rigid traction, in per cent", "methods_and_checks": ["The work of separation is the energy to part the crystal at a cut, per unit area, and so is the sum of the two new faces' energies. The rigid one moves the two sides apart with no atom relaxed, and the traction is its slope with the opening. The relaxed work's change for each guest is the guest's energy on the new face less that in the crystal, which is the segregation energy in Rice and Wang's theory of embrittlement. A negative one weakens the crystal. The number of guests is fixed, as in a fast fracture, and every cell is neutral. r²SCAN relaxed a member in VASP 6.6.1 (a patched build), and any other functional is a single point on its structures, strained to its own lattice but for HSE06 and r²SCAN+rVV10. On the cases calculated so far, the main method passed its check against published measurements, most of them taken from abstracts or at second hand: against hydrogen's measured heats of adsorption on metals, less those of solution, the sign was right in 16 of 16. The size was off by 27% (0.19 eV) at the median of 16, and typically 1.3 times the measured one, and the order was right in 96% of the pairs whose measurements differ by over 30%."], "members": [{"member": "Al", "r2SCAN": -7.9, "PBEsol": -6.5, "RPBE": -7.5, "r2SCAN+rVV10": -7.6}, {"member": "Cu", "r2SCAN": -5.0, "PBEsol": -3.4, "RPBE": -3.6, "r2SCAN+rVV10": -4.4}, {"member": "Ir", "note": "A trial of moments didn't converge, so a lower magnetic state may have been missed.", "r2SCAN": -6.5, "PBEsol": -5.9, "RPBE": -6.5, "r2SCAN+rVV10": -6.1}], "agreement": {"margin": 1.0, "all methods": {"on_each_member's_sign": {"agree": 3, "disagree": 0}, "on_each_pair's_order": {"agree": 2, "disagree": 0, "too_close_to_tell": 1}}, "PBEsol against r2SCAN": {"on_each_member's_sign": {"agree": 3, "disagree": 0}, "on_each_pair's_order": {"agree": 2, "disagree": 0, "too_close_to_tell": 1}, "mean_difference": 1.2, "mean_absolute_difference_as_percent_of_the_mean_size": 18.6, "mean_absolute_difference_in_changes_between_members_as_percent_of_their_mean_size": 34.5}, "RPBE against r2SCAN": {"on_each_member's_sign": {"agree": 3, "disagree": 0}, "on_each_pair's_order": {"agree": 2, "disagree": 0, "too_close_to_tell": 1}, "mean_difference": 0.6, "mean_absolute_difference_as_percent_of_the_mean_size": 9.3, "mean_absolute_difference_in_changes_between_members_as_percent_of_their_mean_size": 48.3}, "r2SCAN+rVV10 against r2SCAN": {"on_each_member's_sign": {"agree": 3, "disagree": 0}, "on_each_pair's_order": {"agree": 3, "disagree": 0}, "mean_difference": 0.433, "mean_absolute_difference_as_percent_of_the_mean_size": 6.7, "mean_absolute_difference_in_changes_between_members_as_percent_of_their_mean_size": 10.3}}}]}